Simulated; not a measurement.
{"material": "Pca2₁ ZrO₂(110) on R-3c Al₂O₃(01-12)", "family": "junctions of semiconductors and insulators", "design": {"substrate": "Al2O3", "film": "ZrO2 Pca2_1", "fit": 1}, "method": "One abrupt interface between two stoichiometric slabs in vacuum, at 0 K, with the film strained to the substrate. Indices are on the axes of each space group's standard setting. Each crystal was relaxed beforehand in r²SCAN+rVV10 in VASP. The learned potential PET-MAD ranked its faces and endings, and with D3 chose the arrangement, and but for magnetic metals and some other magnets set the film's thinning and inner displacements and each slab's far face, which DFT holds as they are. r²SCAN+rVV10 in our DFT code (PAW, 480 eV, dipole correction) relaxed up to 6 Å on each side of the interface, and the same atoms of each slab alone, for up to three pairs of endings. The values are those of the pair with the highest work of separation less the cost of its two cuts, which is the potential's less what the bare slabs gain in DFT. Band edges are those of the unstrained bulk crystals in HSE06, plus any spin–orbit shift from r²SCAN in VASP, lined up by the atoms' potentials in each slab's middle, and followed to the interface along any field there.", "check_against_measurements": {"summary": "The valence offsets were compared with published measurements on 103 pairs, whatever face was measured, and the conduction offsets on 40, many of them derived from measured gaps. They were 0.91 and 0.93 eV off (root mean square). Half of the valence offsets were within 0.38 eV, but 19 missed by over 1 eV, and the worst by 3.9 eV. Sorted afterwards, those with a face that is said to be made neutral by a partly filled plane, or with a warning of a field, did no better than predicting no change, and those with a gap of over 6 eV were about 1.2 eV off. The work and the dipole are unchecked. About a fifth of the library was added after this comparison: most of its magnets, ordered alloys and semimetals, every crystal of over 24 atoms, and those with Pr, Nd or a noble gas.", "properties": {"valence offset": {"bar": "missed, with a mean error in a change of 0.92 eV, against a bar of 0.35 and 1.76 for predicting no change", "least_change_taken_as_resolved": "0.95 eV"}, "conduction offset": {"bar": "missed, with a mean error in a change of 0.70 eV, against a bar of 0.35 and 1.42 for predicting no change", "least_change_taken_as_resolved": "0.95 eV"}}}, "known_limit": "Our DFT code often warns that a k-mesh, which is shifted off Γ, lacks the crystal's symmetry. For 107 bulk crystals with that warning, the HSE06 gaps were within 0.1 eV of VASP's. Its effect on the slabs is untested.", "warnings": ["Nothing tests how far the two crystals would react in time, or whether this interface could be grown. Other faces, endings or oxygen contents can give very different values."], "caution": "Some of these results are doubtful; see the notes after them.", "substrate": {"formula": "Al2O3", "space_group": "R-3c", "lattice_lengths_A": [4.749, 4.749, 12.952], "face": "(01-12)", "cells_in_the_ending": 1, "outer_planes_before_relaxing": "O₂, Al₂ at 0.4 Å, O₂ at 1.1 Å, Al₂ at 1.8 Å", "on_the_relaxed_bare_face": "each element's outermost atom lies at a depth of 0.0 Å for O and 0.4 Å for Al", "hse06_gap_eV": 8.2, "r2scan_rvv10_gap_without_spin_orbit_coupling_eV": 7.18, "spin_orbit_coupling_included": false, "bare_ionisation_energy_eV": 8.26, "bare_electron_affinity_eV": 0.07}, "film": {"formula": "ZrO2", "space_group": "Pca2_1", "lattice_lengths_A": [5.272, 5.064, 5.085], "face": "(110)", "cells_in_the_ending": 1, "outer_planes_before_relaxing": "ZrO₃, Zr at 0.4 Å, O at 0.9 Å, O at 1.3 Å", "on_the_relaxed_bare_face": "each element's outermost atom lies at a depth of 0.0 Å for O and 0.8 Å for Zr", "note": "The lattice lengths are the unstrained crystal's, and the bare levels the strained film's.", "hse06_gap_eV": 5.5, "r2scan_rvv10_gap_without_spin_orbit_coupling_eV": 4.39, "spin_orbit_coupling_included": true, "bare_ionisation_energy_eV": 7.27, "bare_electron_affinity_eV": 1.77}, "fit": "2 cells of ZrO₂(110) on 3 of Al₂O₃(01-12), with [001] along [01-1-1], in 72.9 Å² and 270 atoms; the film is strained by +0.6% and −2.5% in the plane and +1.0% along its normal", "values": {"valence_offset_eV": 0.72, "conduction_offset_eV": -1.98, "work_of_separation_J_per_m2": 2.0, "shortest_distance_across_A": 1.81, "interface_dipole_eV": -0.27, "alignment": "straddling (type I), with the lower conduction edge in ZrO₂ and the higher valence edge in ZrO₂"}, "standard_errors": {"work_of_separation_J_per_m2": 0.01, "valence_offset_eV": 0.2, "conduction_offset_eV": 0.2, "interface_dipole_eV": 0.27, "shortest_distance_across_A": 0.01}, "definitions": {"valence_offset_eV": "The film's valence edge less the substrate's.", "conduction_offset_eV": "The film's conduction edge less the substrate's.", "work_of_separation_J_per_m2": "The energy to part the interface into two relaxed slabs, with the film still strained.", "shortest_distance_across_A": "The shortest distance between an atom of the substrate and one of the film.", "interface_dipole_eV": "How far joining raises the film's levels against the substrate's, from where a common vacuum level puts them.", "standard_errors": "Rough allowances for tied endings, a field in a slab, charge in r²SCAN's bands or a semimetal's gap on the k-mesh. They aren't statistical, and leave out the method's own error."}, "search": ["the learned potential PET-MAD, with D3's dispersion, relaxed 32 placings of 2 pairs of endings, and has a work of separation of 2.02 J/m² for this one", "Al₂O₃ ends, before relaxing and in one cell of its face, in O₂, Al₂ at 0.4 Å, O₂ at 1.1 Å, Al₂ at 1.8 Å", "ZrO₂ ends, before relaxing and in one cell of its face, in ZrO₃, Zr at 0.4 Å, O at 0.9 Å, O at 1.3 Å"], "other_endings": ["in the same DFT with ZrO₂ ending in O, Zr₂O at 0.6 Å, O₂ at 0.9 Å, ZrO₃ at 2.4 Å, which ranks 0.00 J/m² behind: valence offset +0.31 eV, conduction offset −2.38 eV, dipole −0.81 eV and work of separation 2.02 J/m², with a bare ionisation energy of 7.14 eV for ZrO₂ and O–Al nearest across (its joined cell's furthest atom, of O, moved 1.29 Å; less sure, for a rearranged joined cell)", "another pair of endings ties with the first, in this ranking or in the potential's alone, so its values could have come first"], "bonding": "shortest distance across 1.81 Å (O–Al, the film's atom first); contacts within 1.17 times their covalent radii and 0.7 Å of both atoms' shortest: O–Al 6.9 per nm² at 1.81–1.89 Å, Zr–O 6.9 per nm² at 2.09–2.31 Å", "structure": {"cell_A": [[0.0, 5.115, 0.0], [-14.247, 0.0, 0.0], [0.0, 0.0, 48.0]], "symbols": "O O Al Al O O Al Al O O O O Al Al O O Al Al O O O O Al Al O O Al Al O O O O Al Al O O Al Al O O O O Al Al O O Al Al O O O O Al Al O O Al Al O O O O Al Al O O Al Al O O O O Al Al O O Al Al O O O O Al Al O O Al Al O O O O Al Al O O Al Al O O O O Al Al O O Al Al O O O O Al Al O O Al Al O O O O Al Al O O Al Al O O O O Al Al O O Al Al O O O O Al Al O O Al Al O O O O O Zr Zr O O Zr Zr O O O O O O Zr Zr O O Zr Zr O O O O O O Zr Zr O O Zr Zr O O O O O O Zr Zr O O Zr Zr O O O O O O Zr Zr O O Zr Zr O O O O O O Zr Zr O O Zr Zr O O O O O O Zr Zr O O Zr Zr O O O O O O Zr Zr O O Zr Zr O O O O O O Zr Zr O O Zr Zr O O O O O O Zr Zr O O Zr Zr O O O", "substrate_atoms": 150, "positions_from_the_learned_potential_A": [[-6.36, 1.02, 6.67], [-5.51, 3.57, 6.67], [-4.88, 0.12, 7.08], [-6.99, 2.68, 7.08], [-8.05, 4.15, 7.59], [-8.57, 1.6, 7.59], [-7.14, 0.47, 8.36], [-9.48, 3.03, 8.36], [-5.48, 4.85, 8.81], [-6.39, 2.29, 8.81], [-8.76, 3.12, 10.09], [-7.86, 0.56, 10.09], [-7.12, 2.35, 10.47], [-4.75, 4.91, 10.47], [-5.67, 1.23, 11.18], [-6.2, 3.79, 11.18], [-9.5, 2.68, 11.89], [-7.12, 0.12, 11.89], [-7.85, 1.91, 12.24], [-8.77, 4.47, 12.24], [-6.4, 0.21, 13.59], [-5.48, 2.76, 13.59], [-4.75, 4.55, 13.94], [-7.12, 2.0, 13.94], [-8.04, 3.44, 14.65], [-8.58, 0.88, 14.65], [-7.12, 4.88, 15.36], [-9.5, 2.32, 15.36], [-5.48, 4.11, 15.72], [-6.4, 1.56, 15.72], [-8.77, 2.41, 17.06], [-7.85, 4.97, 17.06], [-7.12, 1.64, 17.42], [-4.75, 4.2, 17.42], [-5.67, 0.52, 18.11], [-6.21, 3.09, 18.1], [-9.49, 1.98, 18.86], [-7.14, 4.51, 18.87], [-7.85, 1.2, 19.24], [-8.79, 3.75, 19.24], [-6.42, 4.53, 20.53], [-5.45, 2.04, 20.49], [-4.77, 3.8, 20.88], [-7.11, 1.29, 20.99], [-8.1, 2.71, 21.88], [-8.6, 0.13, 21.73], [-7.01, 4.26, 22.46], [-9.63, 1.55, 22.32], [-5.4, 3.31, 22.65], [-6.27, 0.79, 22.52], [-1.61, 1.02, 6.67], [-0.77, 3.57, 6.67], [-0.13, 0.12, 7.08], [-2.24, 2.68, 7.08], [-3.3, 4.15, 7.59], [-3.82, 1.6, 7.59], [-2.39, 0.47, 8.36], [-4.73, 3.03, 8.36], [-0.73, 4.85, 8.81], [-1.64, 2.29, 8.81], [-4.01, 3.12, 10.09], [-3.11, 0.56, 10.09], [-2.37, 2.35, 10.47], [-0.0, 4.91, 10.47], [-0.92, 1.23, 11.18], [-1.45, 3.79, 11.18], [-4.75, 2.68, 11.89], [-2.37, 0.12, 11.89], [-3.1, 1.91, 12.24], [-4.02, 4.47, 12.24], [-1.65, 0.21, 13.59], [-0.73, 2.76, 13.59], [-0.0, 4.55, 13.94], [-2.37, 2.0, 13.94], [-3.29, 3.44, 14.65], [-3.83, 0.88, 14.65], [-2.37, 4.88, 15.36], [-4.75, 2.32, 15.36], [-0.73, 4.11, 15.72], [-1.65, 1.56, 15.72], [-4.02, 2.41, 17.06], [-3.1, 4.97, 17.06], [-2.37, 1.64, 17.42], [-0.0, 4.2, 17.42], [-0.92, 0.53, 18.11], [-1.45, 3.09, 18.11], [-4.76, 1.96, 18.82], [-2.38, 4.53, 18.82], [-3.09, 1.21, 19.18], [-4.02, 3.76, 19.17], [-1.62, 4.62, 20.5], [-0.73, 2.09, 20.5], [-0.0, 3.82, 20.84], [-2.34, 1.34, 20.87], [-3.26, 2.74, 21.59], [-3.77, 0.12, 21.57], [-2.35, 4.27, 22.2], [-4.68, 1.54, 22.26], [-0.96, 3.3, 22.81], [-1.63, 0.83, 22.65], [-11.11, 1.02, 6.67], [-10.26, 3.57, 6.67], [-9.63, 0.12, 7.08], [-11.74, 2.68, 7.08], [-12.8, 4.15, 7.59], [-13.32, 1.6, 7.59], [-11.89, 0.47, 8.36], [-14.23, 3.03, 8.36], [-10.23, 4.85, 8.81], [-11.14, 2.29, 8.81], [-13.51, 3.12, 10.09], [-12.61, 0.56, 10.09], [-11.87, 2.35, 10.47], [-9.5, 4.91, 10.47], [-10.42, 1.23, 11.18], [-10.95, 3.79, 11.18], [-14.25, 2.68, 11.89], [-11.87, 0.12, 11.89], [-12.6, 1.91, 12.24], [-13.52, 4.47, 12.24], [-11.15, 0.21, 13.59], [-10.23, 2.76, 13.59], [-9.5, 4.55, 13.94], [-11.87, 2.0, 13.94], [-12.79, 3.44, 14.65], [-13.33, 0.88, 14.65], [-11.87, 4.88, 15.36], [-14.25, 2.32, 15.36], [-10.23, 4.11, 15.72], [-11.15, 1.56, 15.72], [-13.52, 2.41, 17.06], [-12.6, 4.97, 17.06], [-11.87, 1.64, 17.42], [-9.5, 4.2, 17.42], [-10.42, 0.53, 18.12], [-10.95, 3.09, 18.11], [-0.01, 1.97, 18.81], [-11.85, 4.53, 18.84], [-12.62, 1.22, 19.17], [-13.51, 3.76, 19.17], [-11.18, 4.64, 20.53], [-10.23, 2.04, 20.53], [-9.56, 3.83, 21.01], [-11.92, 1.33, 20.86], [-12.9, 2.75, 21.67], [-13.43, 0.15, 21.58], [-12.0, 4.33, 22.39], [-14.24, 1.58, 22.36], [-10.48, 3.34, 22.65], [-11.37, 0.93, 22.57], [-4.42, 1.16, 41.33], [-7.35, 3.48, 41.27], [-4.52, 3.8, 41.14], [-2.86, 5.08, 40.89], [-6.16, 5.0, 40.84], [-1.0, 0.89, 40.82], [-2.48, 3.31, 39.88], [-4.39, 2.51, 39.52], [-0.67, 2.53, 39.49], [-6.05, 1.22, 39.19], [-3.25, 0.71, 39.1], [-6.11, 3.81, 39.09], [-1.03, 1.21, 37.68], [-3.84, 3.21, 37.63], [-1.12, 3.76, 37.53], [-6.48, 5.07, 37.39], [-2.76, 5.03, 37.24], [-4.69, 0.67, 36.77], [-6.15, 3.22, 36.32], [-0.94, 2.5, 35.79], [-4.38, 2.49, 35.66], [-2.59, 1.21, 35.53], [-7.03, 0.64, 35.45], [-2.71, 3.78, 35.42], [-4.71, 1.21, 33.98], [-7.52, 3.19, 33.95], [-4.83, 3.76, 33.86], [-3.04, 5.05, 33.74], [-6.48, 5.06, 33.61], [-1.28, 0.66, 33.08], [-2.73, 3.22, 32.63], [-4.64, 2.5, 32.1], [-0.96, 2.49, 31.97], [-6.29, 1.21, 31.84], [-3.61, 0.64, 31.76], [-6.42, 3.78, 31.73], [-1.29, 1.21, 30.29], [-4.1, 3.19, 30.26], [-1.42, 3.76, 30.17], [-6.75, 5.05, 30.05], [-3.07, 5.06, 29.92], [-4.98, 0.66, 29.39], [-6.44, 3.35, 28.86], [-1.14, 2.47, 28.25], [-4.72, 2.46, 28.33], [-2.82, 1.18, 28.19], [-7.03, 0.92, 28.16], [-3.02, 3.72, 27.96], [-4.76, 1.38, 26.5], [-0.81, 3.3, 26.23], [-5.18, 3.95, 26.47], [-3.28, 5.05, 26.43], [-6.77, 0.21, 26.3], [-1.59, 0.71, 25.68], [-3.15, 3.81, 24.7], [-5.13, 2.87, 24.69], [-1.77, 2.27, 24.45], [-6.7, 1.64, 24.92], [-3.84, 1.49, 23.97], [-7.09, 4.13, 24.34], [-11.54, 1.16, 41.33], [-0.22, 3.48, 41.27], [-11.65, 3.8, 41.14], [-9.98, 5.08, 40.89], [-13.29, 5.0, 40.84], [-8.12, 0.89, 40.82], [-9.6, 3.31, 39.88], [-11.51, 2.51, 39.52], [-7.79, 2.53, 39.49], [-13.17, 1.22, 39.19], [-10.37, 0.71, 39.1], [-13.24, 3.81, 39.09], [-8.15, 1.21, 37.68], [-10.96, 3.21, 37.63], [-8.24, 3.76, 37.53], [-13.61, 5.07, 37.39], [-9.88, 5.03, 37.24], [-11.81, 0.67, 36.77], [-13.27, 3.22, 36.32], [-8.06, 2.5, 35.79], [-11.51, 2.49, 35.66], [-9.71, 1.21, 35.53], [-14.15, 0.64, 35.45], [-9.83, 3.78, 35.42], [-11.84, 1.21, 33.98], [-0.4, 3.19, 33.95], [-11.96, 3.76, 33.86], [-10.16, 5.05, 33.74], [-13.61, 5.06, 33.61], [-8.4, 0.66, 33.08], [-9.85, 3.22, 32.63], [-11.77, 2.5, 32.1], [-8.09, 2.49, 31.97], [-13.42, 1.21, 31.84], [-10.73, 0.64, 31.76], [-13.54, 3.78, 31.73], [-8.42, 1.21, 30.29], [-11.22, 3.19, 30.26], [-8.54, 3.76, 30.17], [-13.87, 5.05, 30.05], [-10.19, 5.06, 29.92], [-12.1, 0.66, 29.39], [-13.62, 3.2, 28.99], [-8.37, 2.5, 28.39], [-11.85, 2.52, 28.29], [-10.07, 1.26, 28.34], [-0.02, 0.78, 27.83], [-10.16, 3.79, 28.12], [-11.86, 1.31, 26.16], [-8.09, 3.79, 26.73], [-12.33, 3.99, 26.84], [-10.32, 5.07, 26.54], [-13.75, 5.0, 25.88], [-8.69, 1.28, 26.41], [-10.3, 3.57, 25.26], [-11.7, 2.28, 24.3], [-8.48, 2.71, 24.94], [-13.76, 1.47, 24.18], [-9.65, 1.32, 24.11], [-12.66, 4.07, 24.1]], "relaxed_positions_A": [[-6.36, 1.02, 6.67], [-5.51, 3.57, 6.67], [-4.88, 0.12, 7.08], [-6.99, 2.68, 7.08], [-8.05, 4.15, 7.59], [-8.57, 1.6, 7.59], [-7.14, 0.47, 8.36], [-9.48, 3.03, 8.36], [-5.48, 4.85, 8.81], [-6.39, 2.29, 8.81], [-8.76, 3.12, 10.09], [-7.86, 0.56, 10.09], [-7.12, 2.35, 10.47], [-4.75, 4.91, 10.47], [-5.67, 1.23, 11.18], [-6.2, 3.79, 11.18], [-9.5, 2.68, 11.89], [-7.12, 0.12, 11.89], [-7.85, 1.91, 12.24], [-8.77, 4.47, 12.24], [-6.4, 0.21, 13.59], [-5.48, 2.76, 13.59], [-4.75, 4.55, 13.94], [-7.12, 2.0, 13.94], [-8.04, 3.44, 14.65], [-8.58, 0.88, 14.65], [-7.12, 4.88, 15.36], [-9.5, 2.32, 15.36], [-5.48, 4.11, 15.72], [-6.4, 1.56, 15.72], [-8.77, 2.41, 17.06], [-7.85, 4.97, 17.06], [-7.12, 1.64, 17.42], [-4.75, 4.2, 17.42], [-5.67, 0.52, 18.12], [-6.21, 3.09, 18.11], [-9.49, 1.98, 18.86], [-7.14, 4.52, 18.87], [-7.85, 1.2, 19.25], [-8.78, 3.75, 19.25], [-6.42, 4.53, 20.53], [-5.45, 2.04, 20.49], [-4.77, 3.8, 20.87], [-7.11, 1.29, 20.98], [-8.1, 2.71, 21.88], [-8.6, 0.13, 21.74], [-7.02, 4.27, 22.46], [-9.62, 1.55, 22.33], [-5.4, 3.31, 22.66], [-6.27, 0.8, 22.53], [-1.61, 1.02, 6.67], [-0.77, 3.57, 6.67], [-0.13, 0.12, 7.08], [-2.24, 2.68, 7.08], [-3.3, 4.15, 7.59], [-3.82, 1.6, 7.59], [-2.39, 0.47, 8.36], [-4.73, 3.03, 8.36], [-0.73, 4.85, 8.81], [-1.64, 2.29, 8.81], [-4.01, 3.12, 10.09], [-3.11, 0.56, 10.09], [-2.37, 2.35, 10.47], [-0.0, 4.91, 10.47], [-0.92, 1.23, 11.18], [-1.45, 3.79, 11.18], [-4.75, 2.68, 11.89], [-2.37, 0.12, 11.89], [-3.1, 1.91, 12.24], [-4.02, 4.47, 12.24], [-1.65, 0.21, 13.59], [-0.73, 2.76, 13.59], [0.0, 4.55, 13.94], [-2.37, 2.0, 13.94], [-3.29, 3.44, 14.65], [-3.83, 0.88, 14.65], [-2.37, 4.88, 15.36], [-4.75, 2.32, 15.36], [-0.73, 4.11, 15.72], [-1.65, 1.56, 15.72], [-4.02, 2.41, 17.06], [-3.1, 4.97, 17.06], [-2.37, 1.64, 17.42], [0.0, 4.2, 17.42], [-0.92, 0.53, 18.12], [-1.45, 3.09, 18.12], [-4.76, 1.96, 18.81], [-2.38, 4.53, 18.82], [-3.09, 1.2, 19.18], [-4.02, 3.76, 19.18], [-1.62, 4.61, 20.51], [-0.72, 2.08, 20.52], [0.0, 3.81, 20.85], [-2.34, 1.33, 20.86], [-3.26, 2.73, 21.58], [-3.78, 0.12, 21.56], [-2.35, 4.27, 22.2], [-4.69, 1.53, 22.25], [-0.96, 3.31, 22.81], [-1.64, 0.83, 22.65], [-11.11, 1.02, 6.67], [-10.26, 3.57, 6.67], [-9.63, 0.12, 7.08], [-11.74, 2.68, 7.08], [-12.8, 4.15, 7.59], [-13.32, 1.6, 7.59], [-11.89, 0.47, 8.36], [-14.23, 3.03, 8.36], [-10.23, 4.85, 8.81], [-11.14, 2.29, 8.81], [-13.51, 3.12, 10.09], [-12.61, 0.56, 10.09], [-11.87, 2.35, 10.47], [-9.5, 4.91, 10.47], [-10.42, 1.23, 11.18], [-10.95, 3.79, 11.18], [-14.25, 2.68, 11.89], [-11.87, 0.12, 11.89], [-12.6, 1.91, 12.24], [-13.52, 4.47, 12.24], [-11.15, 0.21, 13.59], [-10.23, 2.76, 13.59], [-9.5, 4.55, 13.94], [-11.87, 2.0, 13.94], [-12.79, 3.44, 14.65], [-13.33, 0.88, 14.65], [-11.87, 4.88, 15.36], [-14.25, 2.32, 15.36], [-10.23, 4.11, 15.72], [-11.15, 1.56, 15.72], [-13.52, 2.41, 17.06], [-12.6, 4.97, 17.06], [-11.87, 1.64, 17.42], [-9.5, 4.2, 17.42], [-10.42, 0.53, 18.13], [-10.95, 3.08, 18.13], [-0.0, 1.97, 18.81], [-11.85, 4.53, 18.84], [-12.62, 1.22, 19.18], [-13.51, 3.76, 19.18], [-11.19, 4.63, 20.54], [-10.23, 2.04, 20.54], [-9.56, 3.83, 21.0], [-11.91, 1.32, 20.86], [-12.9, 2.74, 21.68], [-13.43, 0.14, 21.59], [-12.0, 4.33, 22.4], [-14.23, 1.57, 22.37], [-10.47, 3.34, 22.67], [-11.36, 0.92, 22.58], [-4.42, 1.14, 41.35], [-7.35, 3.46, 41.29], [-4.52, 3.78, 41.16], [-2.86, 5.06, 40.91], [-6.16, 4.98, 40.86], [-0.99, 0.87, 40.84], [-2.48, 3.29, 39.9], [-4.39, 2.49, 39.54], [-0.67, 2.51, 39.51], [-6.05, 1.19, 39.21], [-3.25, 0.69, 39.12], [-6.11, 3.79, 39.11], [-1.03, 1.19, 37.7], [-3.84, 3.19, 37.65], [-1.12, 3.74, 37.55], [-6.48, 5.05, 37.41], [-2.76, 5.01, 37.26], [-4.69, 0.64, 36.79], [-6.15, 3.2, 36.34], [-0.94, 2.48, 35.81], [-4.38, 2.47, 35.68], [-2.59, 1.18, 35.55], [-7.03, 0.62, 35.47], [-2.71, 3.76, 35.44], [-4.71, 1.19, 34.0], [-7.52, 3.17, 33.97], [-4.83, 3.74, 33.88], [-3.04, 5.03, 33.76], [-6.48, 5.04, 33.63], [-1.28, 0.64, 33.1], [-2.73, 3.2, 32.65], [-4.64, 2.48, 32.12], [-0.96, 2.47, 31.99], [-6.29, 1.18, 31.86], [-3.61, 0.62, 31.78], [-6.42, 3.76, 31.75], [-1.29, 1.19, 30.31], [-4.1, 3.17, 30.28], [-1.42, 3.74, 30.19], [-6.74, 5.03, 30.07], [-3.07, 5.04, 29.94], [-4.98, 0.64, 29.41], [-6.44, 3.35, 28.86], [-1.13, 2.46, 28.24], [-4.73, 2.42, 28.34], [-2.8, 1.15, 28.22], [-7.01, 0.93, 28.17], [-3.03, 3.69, 27.99], [-4.73, 1.37, 26.5], [-0.82, 3.34, 26.27], [-5.17, 3.94, 26.47], [-3.26, 5.02, 26.46], [-6.77, 0.21, 26.3], [-1.59, 0.75, 25.7], [-3.14, 3.81, 24.71], [-5.12, 2.87, 24.69], [-1.8, 2.25, 24.41], [-6.69, 1.66, 24.94], [-3.84, 1.49, 23.95], [-7.08, 4.15, 24.34], [-11.54, 1.14, 41.35], [-0.22, 3.46, 41.29], [-11.65, 3.78, 41.16], [-9.98, 5.06, 40.91], [-13.29, 4.98, 40.86], [-8.12, 0.87, 40.84], [-9.6, 3.29, 39.9], [-11.51, 2.49, 39.54], [-7.79, 2.51, 39.51], [-13.17, 1.19, 39.21], [-10.37, 0.69, 39.12], [-13.24, 3.79, 39.11], [-8.15, 1.19, 37.7], [-10.96, 3.19, 37.65], [-8.24, 3.74, 37.55], [-13.6, 5.05, 37.41], [-9.88, 5.01, 37.26], [-11.81, 0.64, 36.79], [-13.27, 3.2, 36.34], [-8.06, 2.48, 35.81], [-11.51, 2.47, 35.68], [-9.71, 1.18, 35.55], [-14.15, 0.62, 35.47], [-9.83, 3.76, 35.44], [-11.84, 1.19, 34.0], [-0.4, 3.17, 33.97], [-11.96, 3.74, 33.88], [-10.16, 5.03, 33.76], [-13.61, 5.04, 33.63], [-8.4, 0.64, 33.1], [-9.85, 3.2, 32.65], [-11.77, 2.48, 32.12], [-8.09, 2.47, 31.99], [-13.42, 1.18, 31.86], [-10.73, 0.62, 31.78], [-13.54, 3.76, 31.75], [-8.42, 1.19, 30.31], [-11.22, 3.17, 30.28], [-8.54, 3.74, 30.19], [-13.87, 5.03, 30.07], [-10.19, 5.04, 29.94], [-12.1, 0.64, 29.41], [-13.62, 3.2, 28.99], [-8.37, 2.48, 28.39], [-11.86, 2.5, 28.29], [-10.07, 1.23, 28.35], [0.0, 0.8, 27.84], [-10.17, 3.76, 28.13], [-11.84, 1.32, 26.17], [-8.1, 3.81, 26.74], [-12.32, 3.98, 26.85], [-10.31, 5.05, 26.55], [-13.76, 5.0, 25.89], [-8.68, 1.3, 26.42], [-10.29, 3.57, 25.26], [-11.71, 2.28, 24.3], [-8.48, 2.72, 24.94], [-13.77, 1.47, 24.18], [-9.63, 1.31, 24.12], [-12.66, 4.07, 24.12]], "largest_force_eV_per_A": 0.03}, "notes_on_the_results": {"warnings": ["The joined cell has rearranged, moving an atom of O in ZrO₂ by 1.6 Å, and another search could end elsewhere.", "Alone, the slab of ZrO₂ has rearranged, moving an atom of O by 1.4 Å. Its bare levels are that slab's, and the work is measured against it."]}, "run_times": ["structure search with the learned potential PET-MAD and D3 (270 atoms): 666 s on 16 vCPUs (Intel Xeon).", "r²SCAN+rVV10 potentials and edges of a bulk crystal in our DFT code, 2 runs (10 to 12 atoms): 8 s each on 16 vCPUs (AMD EPYC, Intel Xeon).", "HSE06 band edges of a bulk crystal in our DFT code, 2 runs (10 to 12 atoms): 8 to 20 s each on 16 vCPUs (AMD EPYC, Intel Xeon).", "r²SCAN+rVV10 relaxation of a slab in our DFT code, 5 runs (120 to 270 atoms): 133 to 984 s each on 16 vCPUs (AMD EPYC).", "r²SCAN+rVV10 single point of a slab in our DFT code, 5 runs (120 to 270 atoms): 42 to 231 s each on 16 vCPUs (AMD EPYC, Intel Xeon)."]}